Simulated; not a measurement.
{"series": "Re clusters on bare β-Mo₂N(001)", "what_changes": "the number of atoms", "about": "These values are gathered from the members' own records, and the series may have further members that aren't given here. A pair of members is compared in the methods that have both. The methods disagree on it if two put it in opposite orders, each by more than any stated margin, and it's otherwise too close to tell if one is within that margin. Signs are counted likewise. A percentage is null where the mean size is within the margin. Agreement between methods doesn't show that they're right.", "quantities": [{"quantity": "binding of the last atom, against a lone adatom, in eV", "methods_and_checks": ["Slab DFT in our DFT code, on the lowest flat and heaped clusters that a search with learned potentials and DFT found. Each semilocal method relaxed those, and any hybrid's or VASP's values are single points. A positive binding is a gain. One that breaks or much stretches a bond of the slab counts as reacted, and is used only where no other was found, or where most clusters react. A cluster is heaped if an atom sits on top of others, or stands over 1.2 Å above one and clearly further from the slab, so an upright one counts. Any other is called flat, and can be tilted, puckered or even three-dimensional. Either may be a saddle. This method missed our own marks against measurements. In r²SCAN+rVV10, dimers' binding on metals had a median error of 47% (0.09 eV; always guessing the measured median gives 34%), too strong in 6 of 14, with the right sign in 10 of 11 changes over 0.1 eV. Lone atoms' binding, nearly all on metals, had a median error of 26% (0.53 eV; always guessing the measured median gives 15%), too strong in 21 of 26, with the right sign in 48 of 62 changes over 0.1 eV. Whether the flat cluster of six is the lower gave the observed wetting in 50 of 59 pairs, and wrongly said 'wets' in 9 and 'does not wet' in 0, while guessing that metals alone are wetted gets 50. No nitride, silica or passivated face was among these. The search can miss a form's lowest cluster, and the slab, its mesh or a sheet's cell can be too small. A search of twice the effort from another seed, on 25 random pairs whose surface mostly stays intact, ended over 0.1 eV lower for 8 of 129 structures and as much higher for 1 (by at most 1.2 eV, or 11% of that one's binding against free atoms). It found 6 forms that the first hadn't, and missed 3. With a denser mesh (and a metal one layer thicker) or a wider sheet, the binding per atom of 12 clusters of four against free atoms moved by at most 0.09 eV (2%). Heaped less flat moved by at most 0.11 eV (10% of its mean size), but for one case whose new search missed the lowest heap, by 2.0 eV."], "members": [{"member": "2 atoms", "note": "A reacted structure lies 1.5 eV lower in PBEsol. Its own record lists doubts.", "PBEsol": 0.55, "r²SCAN+rVV10": 0.66}, {"member": "3 atoms", "note": "A reacted structure lies 1.7 eV lower in PBEsol. Its own record lists doubts.", "PBEsol": 1.43, "r²SCAN+rVV10": 1.33}, {"member": "4 atoms", "note": "A reacted structure lies 1.8 eV lower in PBEsol. Its own record lists doubts.", "PBEsol": 1.56, "r²SCAN+rVV10": 1.62, "RPBE": 1.7}, {"member": "5 atoms", "note": "A reacted structure lies 2.0 eV lower in PBEsol. Its own record lists doubts.", "PBEsol": 2.23, "r²SCAN+rVV10": 2.37, "RPBE": 2.42}, {"member": "6 atoms", "note": "A reacted structure lies 1.1 eV lower in PBEsol. Its own record lists doubts.", "PBEsol": 1.28, "r²SCAN+rVV10": 1.38, "RPBE": 1.31}], "agreement": {"margin": 0.05, "all methods": {"on_each_member's_sign": {"agree": 5, "disagree": 0}, "on_each_pair's_order": {"agree": 9, "disagree": 0, "too_close_to_tell": 1}}, "r²SCAN+rVV10 against PBEsol": {"on_each_member's_sign": {"agree": 5, "disagree": 0}, "on_each_pair's_order": {"agree": 9, "disagree": 0, "too_close_to_tell": 1}, "mean_difference": 0.062, "mean_absolute_difference_as_percent_of_the_mean_size": 7.2, "mean_absolute_difference_in_changes_between_members_as_percent_of_their_mean_size": 14.6}, "RPBE against PBEsol": {"on_each_member's_sign": {"agree": 3, "disagree": 0}, "on_each_pair's_order": {"agree": 3, "disagree": 0}, "mean_difference": 0.12, "mean_absolute_difference_as_percent_of_the_mean_size": 7.1, "mean_absolute_difference_in_changes_between_members_as_percent_of_their_mean_size": 16.8}}}, {"quantity": "energy per atom over the bulk metal, in eV", "methods_and_checks": ["Slab DFT in our DFT code, on the lowest flat and heaped clusters that a search with learned potentials and DFT found. Each semilocal method relaxed those, and any hybrid's or VASP's values are single points. A positive binding is a gain. One that breaks or much stretches a bond of the slab counts as reacted, and is used only where no other was found, or where most clusters react. A cluster is heaped if an atom sits on top of others, or stands over 1.2 Å above one and clearly further from the slab, so an upright one counts. Any other is called flat, and can be tilted, puckered or even three-dimensional. Either may be a saddle. This method missed our own marks against measurements. In r²SCAN+rVV10, dimers' binding on metals had a median error of 47% (0.09 eV; always guessing the measured median gives 34%), too strong in 6 of 14, with the right sign in 10 of 11 changes over 0.1 eV. Lone atoms' binding, nearly all on metals, had a median error of 26% (0.53 eV; always guessing the measured median gives 15%), too strong in 21 of 26, with the right sign in 48 of 62 changes over 0.1 eV. Whether the flat cluster of six is the lower gave the observed wetting in 50 of 59 pairs, and wrongly said 'wets' in 9 and 'does not wet' in 0, while guessing that metals alone are wetted gets 50. No nitride, silica or passivated face was among these. The search can miss a form's lowest cluster, and the slab, its mesh or a sheet's cell can be too small. A search of twice the effort from another seed, on 25 random pairs whose surface mostly stays intact, ended over 0.1 eV lower for 8 of 129 structures and as much higher for 1 (by at most 1.2 eV, or 11% of that one's binding against free atoms). It found 6 forms that the first hadn't, and missed 3. With a denser mesh (and a metal one layer thicker) or a wider sheet, the binding per atom of 12 clusters of four against free atoms moved by at most 0.09 eV (2%). Heaped less flat moved by at most 0.11 eV (10% of its mean size), but for one case whose new search missed the lowest heap, by 2.0 eV."], "members": [{"member": "2 atoms", "note": "A reacted structure lies 1.5 eV lower in PBEsol. Its own record lists doubts.", "PBEsol": 2.48, "r²SCAN+rVV10": 2.51}, {"member": "3 atoms", "note": "A reacted structure lies 1.7 eV lower in PBEsol. Its own record lists doubts.", "PBEsol": 2.1, "r²SCAN+rVV10": 2.17, "RPBE": 2.13}, {"member": "4 atoms", "note": "A reacted structure lies 1.8 eV lower in PBEsol. Its own record lists doubts.", "PBEsol": 1.87, "r²SCAN+rVV10": 1.94, "RPBE": 1.86}, {"member": "5 atoms", "note": "A reacted structure lies 2.0 eV lower in PBEsol. Its own record lists doubts.", "PBEsol": 1.61, "r²SCAN+rVV10": 1.64, "RPBE": 1.56}, {"member": "6 atoms", "note": "A reacted structure lies 1.1 eV lower in PBEsol. Its own record lists doubts.", "PBEsol": 1.58, "r²SCAN+rVV10": 1.61, "RPBE": 1.54}], "agreement": {"margin": 0.04, "all methods": {"on_each_member's_sign": {"agree": 5, "disagree": 0}, "on_each_pair's_order": {"agree": 9, "disagree": 0, "too_close_to_tell": 1}}, "r²SCAN+rVV10 against PBEsol": {"on_each_member's_sign": {"agree": 5, "disagree": 0}, "on_each_pair's_order": {"agree": 9, "disagree": 0, "too_close_to_tell": 1}, "mean_difference": 0.046, "mean_absolute_difference_as_percent_of_the_mean_size": 2.4, "mean_absolute_difference_in_changes_between_members_as_percent_of_their_mean_size": 5.2}, "RPBE against PBEsol": {"on_each_member's_sign": {"agree": 4, "disagree": 0}, "on_each_pair's_order": {"agree": 5, "disagree": 0, "too_close_to_tell": 1}, "mean_difference": -0.0175, "mean_absolute_difference_as_percent_of_the_mean_size": 1.8, "mean_absolute_difference_in_changes_between_members_as_percent_of_their_mean_size": 14.8}}}, {"quantity": "heaped less flat, for the whole cluster (positive if flat is lower), in eV", "methods_and_checks": ["Slab DFT in our DFT code, on the lowest flat and heaped clusters that a search with learned potentials and DFT found. Each semilocal method relaxed those, and any hybrid's or VASP's values are single points. A positive binding is a gain. One that breaks or much stretches a bond of the slab counts as reacted, and is used only where no other was found, or where most clusters react. A cluster is heaped if an atom sits on top of others, or stands over 1.2 Å above one and clearly further from the slab, so an upright one counts. Any other is called flat, and can be tilted, puckered or even three-dimensional. Either may be a saddle. This method missed our own marks against measurements. In r²SCAN+rVV10, dimers' binding on metals had a median error of 47% (0.09 eV; always guessing the measured median gives 34%), too strong in 6 of 14, with the right sign in 10 of 11 changes over 0.1 eV. Lone atoms' binding, nearly all on metals, had a median error of 26% (0.53 eV; always guessing the measured median gives 15%), too strong in 21 of 26, with the right sign in 48 of 62 changes over 0.1 eV. Whether the flat cluster of six is the lower gave the observed wetting in 50 of 59 pairs, and wrongly said 'wets' in 9 and 'does not wet' in 0, while guessing that metals alone are wetted gets 50. No nitride, silica or passivated face was among these. The search can miss a form's lowest cluster, and the slab, its mesh or a sheet's cell can be too small. A search of twice the effort from another seed, on 25 random pairs whose surface mostly stays intact, ended over 0.1 eV lower for 8 of 129 structures and as much higher for 1 (by at most 1.2 eV, or 11% of that one's binding against free atoms). It found 6 forms that the first hadn't, and missed 3. With a denser mesh (and a metal one layer thicker) or a wider sheet, the binding per atom of 12 clusters of four against free atoms moved by at most 0.09 eV (2%). Heaped less flat moved by at most 0.11 eV (10% of its mean size), but for one case whose new search missed the lowest heap, by 2.0 eV."], "members": [{"member": "3 atoms", "note": "A reacted structure lies 1.7 eV lower in PBEsol. Its own record lists doubts.", "PBEsol": 1.8, "r²SCAN+rVV10": 1.49, "RPBE": 1.16}, {"member": "4 atoms", "note": "A reacted structure lies 1.8 eV lower in PBEsol. Its own record lists doubts.", "PBEsol": 0.83, "RPBE": 0.47}, {"member": "5 atoms", "note": "A reacted structure lies 2.0 eV lower in PBEsol. Its own record lists doubts.", "PBEsol": -1.04, "r²SCAN+rVV10": -1.06, "RPBE": -1.2}, {"member": "6 atoms", "note": "A reacted structure lies 1.1 eV lower in PBEsol. Its own record lists doubts.", "PBEsol": -1.11}], "agreement": {"margin": 0.05, "all methods": {"on_each_member's_sign": {"agree": 3, "disagree": 0}, "on_each_pair's_order": {"agree": 3, "disagree": 0}}, "RPBE against PBEsol": {"on_each_member's_sign": {"agree": 3, "disagree": 0}, "on_each_pair's_order": {"agree": 3, "disagree": 0}, "mean_difference": -0.387, "mean_absolute_difference_as_percent_of_the_mean_size": 31.6, "mean_absolute_difference_in_changes_between_members_as_percent_of_their_mean_size": 16.9}, "r²SCAN+rVV10 against PBEsol": {"on_each_member's_sign": {"agree": 2, "disagree": 0}, "on_each_pair's_order": {"agree": 1, "disagree": 0}, "mean_difference": -0.165, "mean_absolute_difference_as_percent_of_the_mean_size": 11.6, "mean_absolute_difference_in_changes_between_members_as_percent_of_their_mean_size": 10.2}}}]}